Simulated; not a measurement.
{"material": "amorphous Si₇₀Y₃₀ oxynitride with 40% N", "family": "silicate, aluminate and oxynitride glasses", "design": {"Al": 0, "Mg": 0, "Sr": 0, "La": 0, "Y": 30, "Sc": 0, "Ta": 0, "Ti": 0, "nitrogen": 40}, "nominal_atomic_percent": {"Si": 27.54, "Y": 11.8, "O": 36.39, "N": 24.26}, "method": "One small cell of this glass, which a learned potential quenched from the melt. r²SCAN in the DFT code relaxed the atoms without spin, in a cell whose volume the potential had set, and HSE06 was run on the result. A gap lies between a cell's highest filled and lowest empty levels at Γ, so tail and defect states count. The formation energy is from the elements' crystals and O₂ and N₂ molecules, with no correction. The quench is many orders of magnitude faster than any real melt's, and the glass has no hydrogen or pores, so a deposited film may be denser or lighter. This composition may crystallise, unmix or lose nitrogen when it is really melted.", "check_against_measurements": "None of these values has been checked against measurements.", "atoms_in_the_cell": {"N": 20, "O": 29, "Si": 22, "Y": 10}, "shows_crystalline_order": false, "formation_energy_ev_per_atom": -2.375, "r2scan_gap_ev": 3.409, "hse06_gap_ev": 4.282, "relaxation": {"converged": true, "steps": 7, "energy_change_ev": -0.135, "largest_force_left_ev_per_angstrom": 0.03}, "structure_from_the_learned_potential": {"cubic_cell_side_angstrom": 10.138, "positions_angstrom": {"N": [[3.734, 5.98, 0.321], [2.58, 5.912, 7.824], [1.121, 1.61, 2.676], [7.554, 9.031, 1.487], [8.32, 3.749, 5.162], [6.509, 1.035, 3.083], [5.308, 1.811, 7.883], [1.056, 10.098, 7.443], [9.309, 4.544, 9.336], [4.74, 1.413, 5.334], [5.095, 9.975, 0.197], [7.063, 7.158, 6.471], [3.803, 0.942, 2.643], [9.702, 1.994, 0.46], [4.398, 7.085, 5.784], [4.361, 4.211, 6.134], [10.138, 1.669, 5.356], [9.518, 2.35, 7.654], [2.44, 2.284, 7.102], [4.891, 3.716, 9.683]], "O": [[10.087, 7.126, 8.292], [7.355, 2.586, 9.472], [2.765, 2.849, 4.404], [7.65, 8.599, 4.011], [1.453, 7.665, 6.25], [1.097, 5.118, 1.011], [7.417, 1.271, 6.138], [9.09, 0.474, 3.198], [8.663, 4.825, 1.863], [9.259, 8.715, 6.025], [5.016, 7.213, 8.289], [1.153, 9.58, 4.588], [6.496, 6.103, 0.274], [3.01, 3.409, 1.872], [2.41, 5.605, 4.984], [1.076, 9.694, 0.915], [0.094, 5.353, 6.429], [5.501, 9.472, 6.884], [6.735, 4.4, 7.678], [8.722, 6.386, 4.543], [0.321, 4.507, 3.75], [5.83, 6.528, 3.692], [4.96, 9.105, 4.037], [5.629, 4.335, 1.972], [2.893, 8.357, 9.353], [3.373, 7.388, 3.005], [7.532, 8.755, 9.051], [2.299, 1.612, 10.119], [9.22, 6.914, 0.572]], "Si": [[5.001, 0.607, 3.824], [5.212, 5.094, 0.571], [0.721, 9.08, 6.133], [2.722, 2.195, 2.931], [0.974, 1.208, 0.916], [0.998, 6.462, 7.249], [3.43, 5.639, 6.201], [3.55, 6.888, 9.027], [7.608, 9.896, 2.946], [4.582, 7.513, 4.107], [9.548, 4.967, 4.998], [8.159, 7.773, 5.331], [3.588, 2.702, 5.856], [5.859, 0.961, 6.575], [0.859, 1.617, 6.959], [0.378, 0.725, 3.991], [9.675, 5.319, 0.637], [6.607, 9.315, 0.135], [8.696, 2.327, 6.106], [6.05, 3.172, 8.548], [5.53, 7.829, 6.856], [9.018, 2.865, 9.268]], "Y": [[9.118, 2.933, 2.758], [7.835, 6.222, 8.607], [9.769, 8.83, 9.587], [3.308, 9.0, 1.383], [2.326, 5.312, 2.904], [5.339, 2.15, 1.291], [6.344, 5.016, 5.515], [3.394, 0.459, 8.446], [7.481, 6.702, 2.211], [2.529, 3.978, 9.722]]}}, "structure_relaxed_by_dft": {"cubic_cell_side_angstrom": 10.138, "positions_angstrom": {"N": [[3.765, 6.012, 0.32], [2.583, 5.922, 7.822], [1.107, 1.618, 2.66], [7.605, 9.024, 1.478], [8.325, 3.774, 5.182], [6.496, 1.006, 3.082], [5.293, 1.785, 7.916], [1.082, 0.001, 7.422], [9.29, 4.53, 9.336], [4.718, 1.417, 5.34], [5.107, 9.941, 0.22], [7.064, 7.162, 6.459], [3.795, 0.934, 2.666], [9.697, 1.977, 0.436], [4.403, 7.075, 5.779], [4.336, 4.232, 6.083], [10.126, 1.672, 5.333], [9.509, 2.344, 7.643], [2.415, 2.333, 7.1], [4.895, 3.742, 9.676]], "O": [[10.09, 7.143, 8.319], [7.345, 2.577, 9.462], [2.74, 2.869, 4.393], [7.641, 8.609, 4.022], [1.485, 7.702, 6.289], [1.109, 5.065, 1.023], [7.39, 1.318, 6.143], [9.092, 0.461, 3.195], [8.668, 4.784, 1.851], [9.278, 8.721, 6.008], [5.031, 7.216, 8.285], [1.171, 9.589, 4.583], [6.515, 6.105, 0.288], [3.047, 3.381, 1.866], [2.352, 5.633, 4.994], [1.093, 9.694, 0.915], [0.089, 5.395, 6.452], [5.498, 9.478, 6.871], [6.729, 4.388, 7.682], [8.738, 6.397, 4.534], [0.329, 4.513, 3.777], [5.835, 6.542, 3.667], [4.97, 9.096, 4.021], [5.62, 4.322, 1.965], [2.888, 8.37, 9.327], [3.384, 7.369, 3.0], [7.515, 8.692, 9.064], [2.308, 1.619, 10.116], [9.257, 6.874, 0.622]], "Si": [[4.996, 0.6, 3.834], [5.224, 5.098, 0.575], [0.734, 9.104, 6.138], [2.709, 2.187, 2.93], [0.968, 1.204, 0.898], [1.0, 6.504, 7.266], [3.404, 5.655, 6.179], [3.557, 6.908, 9.02], [7.614, 9.889, 2.945], [4.591, 7.509, 4.1], [9.559, 4.984, 5.026], [8.169, 7.778, 5.331], [3.563, 2.719, 5.849], [5.842, 0.975, 6.582], [0.844, 1.644, 6.936], [0.371, 0.715, 3.98], [9.692, 5.277, 0.634], [6.605, 9.259, 0.143], [8.692, 2.337, 6.101], [6.033, 3.159, 8.558], [5.534, 7.836, 6.848], [8.999, 2.851, 9.252]], "Y": [[9.15, 2.953, 2.802], [7.83, 6.186, 8.603], [9.712, 8.789, 9.687], [3.339, 8.986, 1.372], [2.354, 5.277, 2.918], [5.299, 2.14, 1.281], [6.325, 5.022, 5.521], [3.348, 0.479, 8.417], [7.523, 6.691, 2.212], [2.558, 3.993, 9.661]]}}, "run_times": ["a learned potential's quench at 7 K/ps in LAMMPS, 4 melts to a run, 4 runs (399 atoms): 4,583 to 5,298 s each on 4 vCPUs (AMD EPYC).", "a learned potential's quench of 6 small cells in LAMMPS (79 atoms): 257 s on 4 vCPUs (AMD EPYC).", "r²SCAN relaxation, 6 runs (79 to 81 atoms): 21 to 107 s each on 16 vCPUs (AMD EPYC).", "r²SCAN single point, 6 runs (79 to 81 atoms): 6 to 12 s each on 16 vCPUs (AMD EPYC, Intel Xeon).", "HSE06 single point, 6 runs (79 to 81 atoms): 11 to 25 s each on 16 vCPUs (AMD EPYC)."]}